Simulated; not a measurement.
{"material": "SiO₂ on Si₀.₇₅Ge₀.₂₅(001)", "what": "A dielectric film's permittivity, and the inverse capacitance of its ideal interface, calculated in r²SCAN+rVV10", "check_against_measurements": "Neither the interface capacitance nor the permittivity was checked against measurements on such a channel. On six capacitors the same method's interface capacitance failed its check, doing worse than guessing. So it is only this model interface's, and shouldn't be taken for a real device's.", "starting_cell": "The slab has 29 Å of Si₀.₇₅Ge₀.₂₅(001), at r²SCAN's lattice constant (a = 5.495 Å), under 17 Å of SiO₂. The Si₀.₇₅Ge₀.₂₅ is an ordered stand-in for the random alloy, in which every atom has one Ge and three Si neighbours. Its planes come in pairs, alternately of pure Si and half Ge, and it ends in one plane of pure Si, so no Ge bonds to O. The oxide is one small network of SiO₄ tetrahedra, of about 2.2 g/cm³ on average, which stands in for the glass but repeats with the cell. The middle of its widest cage is about 3.0 Å from the nearest atom. No bond dangles, and hydrogen closes both outer faces. The cell has four Si atoms that bond both to O and to the semiconductor. They lie in one plane, and each has two O neighbours. Two O atoms each bridge two of them. It is from 144 networks that were annealed by switching bonds under a model of springs. Of the denser ones, the learned potential PET-MAD picked and annealed four of low energy, and r²SCAN's energies chose among those. A real interface has many local structures, and this is only one. It was relaxed in r²SCAN with its top free. Two dozen coolings of 3 ps with PET-MAD, which began at 700 to 1900 K, all returned to it. Those r²SCAN runs were in the DFT code. The runs that made it aren't among those below.", "relaxation": "r²SCAN+rVV10 in the DFT code relaxed that cell again, to 0.01 eV/Å, on r²SCAN's lattice, at which it leaves the channel in slight tension (about 0.6% in Ge), with no spin and with only its lowest 3 Å held. No atom moved more than 0.30 Å. It wasn't searched for unstable modes.", "warnings": ["The channel is only about 2 to 3 nm thick, so it is a quantum well and not a wafer's inversion layer. The inverse capacitance includes the carriers' depth in it, and so depends on its thickness, on their sign and density, and on whether the interface holds them. In many such cells they spread through the whole well.", "The k-mesh is too coarse to resolve the subbands away from Γ, or any other valleys, and there is no spin–orbit coupling. Neither effect was tested.", "So small a cell of a glass gives only rough values."], "definitions": "The permittivity is along the film's normal. For a film of thickness t, 1/C per area is t/(ε ε₀) plus this one interface's inverse capacitance, and a capacitor's other interface adds its own. t counts from an arbitrary plane between the two sides, at the height 37.06 Å in the structure below, and each Å by which that plane is moved into the film adds 11.29/ε m²/F. A negative value only means that the film acts thinner than t. The added oxide thickness is the same quantity in Å of SiO₂. The channel's quantum capacitance is left out, and is a further term in series, which can be far larger.", "with_relaxed_ions": {"method": "r²SCAN+rVV10, on 4×4 k-points with 0.026 eV of Fermi–Dirac smearing. A charged sheet over the film draws in 3×10¹² holes per cm², and the values come from a straight line through the potential's change in the film. The ions relax in its field, at 0 K, with the film free along its normal and in shear but clamped in its plane. Constant forces cancel those that the first relaxation left.", "program": "The DFT code (PAW, 500 eV)", "known_error": "The inverse capacitance depends on the model by several m²/F. Two of CaF₂ on Si(111), with 20 and 30 Å of Si, differ by 3.2. Four of SiO₂ on Si(001), with different bonding, were nearly 5 apart in a trial, which missed our bar of 2.9. The permittivity's error is unknown here. In thicker, unstrained crystalline films on metals it was a median of 4% from measurements, but four of five above 30 were 18 to 110% too high.", "warnings": ["Some of these results are doubtful; see the notes after them."], "errors_from_the_lines_bend_and_any_leak_alone": {"permittivity": 0.08, "inverse_capacitance_m2_per_F": 0.6}, "static_permittivity": 3.73, "inverse_interface_capacitance_m2_per_F": 2.8, "added_oxide_thickness_A": 1.0, "notes_on_the_results": {"warnings": ["The gate stack's results may be inaccurate because the permittivity varies by 2.2% near the middle of the film. Use a thicker film of one material."]}}, "with_frozen_ions": {"method": "r²SCAN+rVV10, on 4×4 k-points with 0.026 eV of Fermi–Dirac smearing. A charged sheet over the film draws in 3×10¹² holes per cm², and the values come from a straight line through the potential's change in the film. The ions are frozen.", "program": "The DFT code (PAW, 500 eV)", "known_error": "The inverse capacitance depends on the model by several m²/F. Two of CaF₂ on Si(111), with 20 and 30 Å of Si, differ by 3.2. Four of SiO₂ on Si(001), with different bonding, were nearly 5 apart in a trial, which missed our bar of 2.9. The permittivity's error is unknown here. In thicker, unstrained crystalline films on metals it was 5% too high on average.", "warnings": ["Some of these results are doubtful; see the notes after them."], "errors_from_the_lines_bend_and_any_leak_alone": {"permittivity": 0.02, "inverse_capacitance_m2_per_F": 0.5}, "electronic_permittivity": 2.09, "inverse_interface_capacitance_m2_per_F": 4.8, "added_oxide_thickness_A": 1.6, "notes_on_the_results": {"warnings": ["The gate stack's results may be inaccurate because the permittivity varies by 1.1% near the middle of the film. Use a thicker film of one material."]}}, "structure": {"about": "As relaxed above.", "cell_in_the_plane_A": [[7.771, 0.0], [0.0, 7.771]], "symbols": "Si Si Si Si Ge Si Ge Si Ge Si Ge Si Si Si Si Si Si Si Si Si Ge Si Ge Si Ge Si Ge Si Si Si Si Si Si Si Si Si Ge Si Ge Si Ge Si Ge Si Si Si Si Si Si Si Si Si Ge Si Ge Si Ge Si Ge Si Si Si Si Si Si Si Si Si Ge Si Ge Si Ge Si Ge Si Si Si Si Si Si Si Si Si Ge Si Ge Si H H H H H H H H Si Si Si Si Si Si Si Si Si Si Si Si Si Si Si Si Si Si Si Si Si Si H H H H O O O O O O O O O O O O O O O O O O O O O O O O O O O O O O O O O O O O O O O O O O O O O O", "positions_A": "6.08 1.90 36.02; 5.50 5.90 36.15; 1.53 2.03 36.14; 2.36 5.74 36.18; 5.84 3.94 34.85; 5.75 7.76 34.75; 2.00 7.77 34.96; 1.94 3.90 34.80; 3.88 3.87 33.41; 3.83 0.01 33.41; 0.02 7.73 33.49; 0.00 3.93 33.44; 3.87 1.92 32.04; 3.85 5.85 32.06; 0.01 1.95 32.13; 7.77 5.82 32.05; 5.84 1.91 30.75; 5.81 5.86 30.74; 1.92 1.97 30.73; 1.93 5.81 30.71; 5.85 3.88 29.38; 5.80 0.00 29.36; 1.95 0.01 29.36; 1.90 3.88 29.35; 3.86 3.88 27.98; 3.90 0.01 27.97; 7.74 7.77 27.96; 0.00 3.89 27.96; 3.88 1.93 26.60; 3.88 5.85 26.61; 7.76 1.96 26.60; 7.76 5.81 26.59; 5.82 1.92 25.25; 5.82 5.85 25.26; 1.93 1.96 25.26; 1.94 5.81 25.26; 5.84 3.89 23.89; 5.80 0.00 23.89; 1.96 0.00 23.89; 1.92 3.89 23.89; 3.86 3.89 22.49; 3.90 0.00 22.49; 7.74 7.77 22.49; 0.01 3.89 22.49; 3.88 1.92 21.12; 3.88 5.85 21.12; 7.77 1.96 21.13; 7.77 5.81 21.12; 5.82 1.92 19.78; 5.82 5.85 19.78; 1.94 1.96 19.78; 1.94 5.81 19.78; 5.84 3.89 18.42; 5.80 0.00 18.41; 1.96 0.00 18.41; 1.92 3.89 18.41; 3.86 3.89 17.02; 3.90 0.00 17.02; 7.74 0.00 17.02; 0.02 3.89 17.02; 3.88 1.92 15.65; 3.88 5.85 15.65; 7.77 1.96 15.65; 7.77 5.81 15.65; 5.83 1.93 14.31; 5.83 5.85 14.31; 1.94 1.96 14.31; 1.94 5.81 14.31; 5.84 3.89 12.94; 5.81 0.00 12.94; 1.96 0.00 12.94; 1.92 3.89 12.94; 3.86 3.89 11.54; 3.91 0.00 11.55; 7.74 0.00 11.54; 0.02 3.89 11.55; 3.89 1.92 10.18; 3.89 5.85 10.18; 7.77 1.97 10.18; 7.77 5.80 10.18; 5.83 1.94 8.84; 5.83 5.83 8.84; 1.94 1.94 8.84; 1.94 5.83 8.84; 5.83 3.89 7.46; 5.83 0.00 7.46; 1.94 0.00 7.46; 1.94 3.89 7.46; 4.64 3.89 6.50; 7.02 3.89 6.50; 6.98 0.00 6.53; 4.67 0.00 6.53; 3.13 0.00 6.50; 0.75 0.00 6.50; 0.79 3.89 6.53; 3.10 3.89 6.53; 1.69 1.03 52.27; 4.84 1.69 52.18; 5.73 2.62 49.41; 2.16 5.31 46.81; 3.24 2.50 47.59; 3.56 0.04 45.71; 0.38 5.38 44.21; 7.32 2.59 43.54; 5.66 6.70 52.92; 6.47 5.45 39.01; 0.85 1.70 49.47; 0.64 5.85 52.32; 1.59 6.13 39.10; 4.85 2.54 41.59; 6.75 0.12 45.36; 2.45 6.89 42.87; 6.29 5.52 50.27; 2.00 1.76 41.87; 6.10 2.25 38.92; 1.35 1.46 39.03; 4.09 5.52 40.83; 0.06 6.86 48.17; 1.10 1.46 53.55; 5.12 3.00 52.78; 1.51 4.82 52.90; 4.67 6.08 53.81; 3.94 5.78 36.63; 4.74 2.31 48.17; 1.01 2.55 42.85; 2.80 7.57 44.30; 5.11 1.86 40.14; 1.89 7.71 39.04; 7.50 1.46 39.07; 3.05 1.43 46.38; 4.60 4.11 41.41; 1.64 0.19 41.97; 6.36 3.84 38.95; 3.55 1.94 42.32; 3.16 6.57 46.67; 2.72 5.39 39.98; 7.15 4.14 43.99; 6.40 6.04 37.50; 1.55 5.55 37.58; 1.45 5.62 43.01; 5.15 0.10 45.49; 5.39 1.85 37.52; 7.16 6.19 53.31; 1.51 7.20 52.08; 1.28 5.06 45.50; 7.23 1.56 44.79; 7.69 1.90 36.28; 5.61 0.54 53.03; 3.26 1.39 52.23; 1.86 2.26 40.34; 3.81 6.48 42.11; 2.15 2.32 48.76; 0.11 5.85 39.69; 5.54 4.14 49.91; 0.95 1.85 51.07; 6.47 6.36 48.89; 0.82 0.12 49.14; 1.99 2.17 37.71; -0.01 5.29 50.93; 6.14 2.24 42.50; 7.24 6.71 44.37; 5.37 6.29 51.36; 7.26 2.40 48.94; 7.45 7.61 46.80; 3.07 4.01 47.06; 1.08 5.61 47.97; 5.28 6.09 39.89; 5.37 1.64 50.64"}, "run_times": ["r²SCAN+rVV10 relaxation of the stack in the DFT code (168 atoms): 338 s on 32 vCPUs (AMD EPYC).", "r²SCAN+rVV10 gating of the stack with frozen ions in the DFT code (168 atoms): 442 s on 32 vCPUs (AMD EPYC).", "r²SCAN+rVV10 gating of the stack with relaxed ions in the DFT code (168 atoms): 2,378 s on 60 vCPUs (Intel Xeon)."]}